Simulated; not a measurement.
{"series": "Adsorption of C6H6 on TiN(111)", "what_changes": "how the surface is ended", "about": "These values are gathered from the members' own records, and the series may have further members that aren't given here. A pair of members is compared in the methods that have both. The methods disagree on it if two put it in opposite orders, each by more than any stated margin, and it's otherwise too close to tell if one is within that margin. Signs are counted likewise. A percentage is null where the mean size is within the margin. Agreement between methods doesn't show that they're right.", "quantities": [{"quantity": "adsorption energy, in eV", "methods_and_checks": ["Plane-wave PAW DFT, with one adsorbate in a periodic slab's cell. A learned potential proposed the poses, r²SCAN+rVV10 relaxed the best, and the other functionals took its lowest structure, which they relaxed again on metals and left as it was elsewhere, so another form may be lower in them. Each value is for the lowest structure found in which the adsorbate stays whole, counted from the clean slab and the free adsorbate, and is negative for binding. A member that reacted in every start, or in effect in its lowest structure, is missing. Reactions weren't searched for and no barrier was calculated, so a member with no remark on a lower product may be only metastable too. Members can also differ in their cell, as each one's coverage shows, and unlike surfaces in their slab's thickness and in how fully they're ended."], "members": [{"member": "TiN(111), with a full layer of NH in the places of the next N", "note": "1.1 per nm²; no bond to the surface; its class is unchecked against measurements", "r²SCAN+rVV10": -0.48, "rev-vdW-DF2": -0.4, "vdW-DF2": -0.41}, {"member": "TiN(111), with a full layer of O in the places of the next N", "note": "1.1 per nm²; no bond to the surface; its class is unchecked against measurements", "r²SCAN+rVV10": -0.53, "rev-vdW-DF2": -0.44, "vdW-DF2": -0.45}, {"member": "TiN(111), with a full layer of O in the places of the next N, and H on one O in three", "note": "1.1 per nm²; no bond to the surface; its class is unchecked against measurements", "r²SCAN+rVV10": -0.55, "rev-vdW-DF2": -0.48, "vdW-DF2": -0.46}], "agreement": {"margin": 0.05, "all methods": {"on_each_member's_sign": {"agree": 3, "disagree": 0}, "on_each_pair's_order": {"agree": 0, "disagree": 0, "too_close_to_tell": 3}}, "rev-vdW-DF2 against r²SCAN+rVV10": {"on_each_member's_sign": {"agree": 3, "disagree": 0}, "on_each_pair's_order": {"agree": 1, "disagree": 0, "too_close_to_tell": 2}, "mean_difference": 0.08, "mean_absolute_difference_as_percent_of_the_mean_size": 15.4, "mean_absolute_difference_in_changes_between_members_as_percent_of_their_mean_size": null}, "vdW-DF2 against r²SCAN+rVV10": {"on_each_member's_sign": {"agree": 3, "disagree": 0}, "on_each_pair's_order": {"agree": 0, "disagree": 0, "too_close_to_tell": 3}, "mean_difference": 0.08, "mean_absolute_difference_as_percent_of_the_mean_size": 15.4, "mean_absolute_difference_in_changes_between_members_as_percent_of_their_mean_size": null}}}]}